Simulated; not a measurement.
{"reaction": "Al(C2H5)2Cl + HCl → Al(C2H5)Cl2 + C2H6", "what": "Protolysis in the gas: the Cl of HCl takes the place of C2H5 on Al, and that leaves with its H.", "about": "One reaction of two uncharged molecules in the gas. The first is a precursor for atomic layer or chemical vapour deposition, a fragment of one or the product of its earlier exchanges, and the other a co-reactant, etchant, by-product or radical that it may meet. Such reactions run where doses overlap, and are only analogues of those on a surface. The reaction was listed by rule, so the same pair may react faster in another way, and its molecules may never have been made. Each is taken as a monomer, though some, such as BH3 and many of Al's, dimerise. Formulas show which atoms are joined, and no multiple bonds.", "method": {"program": "PySCF 2.15.1, in Gaussian basis sets with density fitting. Elements beyond Kr have scalar-relativistic core potentials, and lighter ones no relativity.", "search": "The learned potential OrbMol-v2 searched each molecule's shapes, conformers and spins. It sought the path from random guesses with the bonds half made, and by drawing the free molecules together, and followed each saddle down on both sides. Isomers of one complex are taken to interconvert freely.", "structures": "The lowest few forms of each molecule and the lowest path's saddles were relaxed in ωB97X-D3(BJ), in def2-TZVP with def2-SVP on C and H. So were that path's intermediates, and the reactants' complex and the deepest one where the potential binds them by over 34 kJ/mol, in one whole spin. That functional also gave the harmonic vibrations (by finite differences), the dipoles, the Mayer bond orders and the Hirshfeld charges, whose free atoms are spherical, spin-restricted Hartree–Fock ones.", "energies": "Single points on those structures in def2-TZVPD, with no counterpoise correction. ωB97M-V is the main method, and each molecule has the spin that is lowest in it. Open shells are unrestricted, and so is a singlet saddle, pair's complex or molecule with a partly filled d shell, where ωB97X-D3(BJ) finds that lower. Those states were tested for stability only in that functional, from which the others start. The d⁰ molecules of Cr, Ru and Os were tested too, unless a doubt says otherwise, but are taken as open shells only where all four functionals prefer that by 8 kJ/mol or more, since exact exchange favours it. Other singlet molecules are restricted and untested. r²SCAN has no exact exchange, and usually puts barriers too low. Spin–orbit coupling is left out, but for the levels of free O, OH and halogen atoms, which are from separate first-order PBE0 runs in our DFT code.", "CCSD(T)": "On restricted Hartree–Fock orbitals with a frozen core, in def2-TZVPP, plus MP2's change on going to def2-QZVPP. It isn't extrapolated to a complete basis. Transition metals' outer s and p shells, and the d shells of Ga to Br and In to I, are correlated in these valence bases with no counterpoise correction, which overbinds their saddles and complexes (by up to 26 kJ/mol, or 39%, in a few tests in MP2).", "thermal_terms": "Ideal gases at 1 bar, of rigid rotors with unscaled harmonic vibrations, each in one conformer. The entropy of modes under about 100 cm⁻¹ is damped by Grimme's formula. All the methods share these terms.", "rates": "Transition-state theory from the free reactants over each saddle, with Eckart's tunnelling. That is in series with their meeting, as hard spheres 5 Å across, and with the products' parting, by detailed balance with such a meeting (or for a single product, with its falling apart at kT/h). They're forward rates, in the limit of high pressure, with any complex in a steady state. An error of 10 kJ/mol changes one eightfold at 300 °C. The shared entropies' error can be tenfold too, and isn't in the spread."}, "known_errors": ["Against measurements on small molecules, ωB97M-V missed three of our five marks. Its reaction enthalpies are off by 7 kJ/mol on average (8%) in 27 cases with no transition metal, which passed, and by 20 (24%) in 14 with one, which missed. Its 16 rates of abstraction are off threefold on average, which passed. Its 12 other rates are off twentyfold, and their changes between like cases by 106%, which missed. The worst are its only two of transition metals: Ti(NMe2)4 with NH3 is ten million times too slow, for no known reason, and Fe(CO)4 with H2, which changes spin, 20,000 times too fast. Its 20 activation energies are off by 7 kJ/mol (42%), which missed. In that order CCSD(T), which lacks that Ti case, is off by 6%, 16%, elevenfold, eightfold and 21%. Four more cases have no calculated rate. Nearly all the rates are of silanes and germanes, and none is of Mo, W, Ru, Rh or Ir, nor of an exchange between centres, a silylation, an addition to an oxo or a transfer of O.", "In 47 random cases with a rate, most of them small, a separate search from other random starts gave one over ten times higher in 1 (2%), by 300,000 times, and over ten times lower in 2.", "DFT refines only the potential's lowest saddle for a stage, unless that fails. "], "molecules": {"Al(C2H5)2Cl": {"spin": "singlet", "reacting_bonds": ["Al–C 1.95 Å, order 1.06"], "charges_e": ["Al +0.56"], "dipole_D": 2.16, "symmetry_number": 2}, "HCl": {"spin": "singlet", "reacting_bonds": ["H–Cl 1.28 Å, order 0.99"], "dipole_D": 1.26, "symmetry_number": 1}, "Al(C2H5)Cl2": {"spin": "singlet", "reacting_bonds": ["Al–Cl 2.09 Å, order 1.21"], "charges_e": ["Al +0.55"], "dipole_D": 2.18, "symmetry_number": 1}, "C2H6": {"spin": "singlet", "reacting_bonds": ["H–C 1.10 Å, order 0.98"], "dipole_D": 0.0, "symmetry_number": 6}}, "reaction_enthalpy_at_298_K_kJ_mol": {"ωB97M-V": -165.0, "PW6B95-D3(BJ)": -169.1, "PBE0-D3(BJ)": -164.7, "r²SCAN-D4": -170.8, "CCSD(T)": -166.8, "range": "6.1 kJ/mol, 4% of their mean size", "signs": "agree"}, "of_which_zero_point_kJ_mol": 13.2, "reaction_entropy_at_298_K_J_mol_K": 7.5, "ωB97M-V_reaction_free_energy_at_1_bar_kJ_mol": {"100 °C": -168.1, "200 °C": -169.2, "300 °C": -170.0, "400 °C": -170.8}, "paths": [{"whole_spin": "singlet", "tries": 176, "path": "The lowest found. A lower one may exist.", "stages": [{"saddle_between": "the reactants' complex and the products' complex, by descents on the potential, whose saddle is like this one", "imaginary_mode_cm-1": "670i", "enthalpy_over_the_free_reactants_at_298_K_kJ_mol": {"ωB97M-V": 1.8, "PW6B95-D3(BJ)": -2.0, "PBE0-D3(BJ)": -12.8, "r²SCAN-D4": -18.4, "CCSD(T)": 5.7, "range": "24.1 kJ/mol, 296% of their mean size", "signs": "differ"}, "of_which_zero_point_kJ_mol": 2.1, "entropy_at_298_K_J_mol_K": -143.3, "parting": ["Al–C 2.03 Å, order 0.84", "H–Cl 1.41 Å, order 0.66"], "forming": ["Al–Cl 2.46 Å, order 0.47", "H–C 1.67 Å, order 0.16"], "charge_on_the_first_reactants_atoms_e": -0.07, "structure_Å": "Al 0.00 0.00 0.00; C -0.02 -1.91 -0.34; H 0.47 -2.43 0.50; H -1.07 -2.25 -0.32; C 0.64 -2.29 -1.67; H 0.14 -1.81 -2.53; H 1.70 -1.99 -1.70; H 0.61 -3.38 -1.86; C -0.15 1.26 -1.59; H 0.51 1.14 -2.47; H -1.08 0.77 -1.94; C -0.41 2.74 -1.29; H -1.15 2.86 -0.49; H 0.51 3.24 -0.94; H -0.77 3.29 -2.17; Cl -0.84 0.83 1.75; Cl 2.38 0.62 -0.02; H 1.37 1.01 -0.93"}], "lowest_complexes_found": [{"what": "the reactants' complex", "enthalpy_over_the_free_reactants_at_298_K_kJ_mol": {"ωB97M-V": -30.9, "PW6B95-D3(BJ)": -30.5, "PBE0-D3(BJ)": -31.7, "r²SCAN-D4": -30.9, "range": "1.2 kJ/mol, 4% of their mean size", "signs": "agree"}, "entropy_at_298_K_J_mol_K": -127.8, "parting": ["Al–C 1.95 Å, order 1.05", "H–Cl 1.29 Å, order 0.93"], "forming": ["Al–Cl 2.64 Å, order 0.31", "H–C 3.90 Å, order 0.00"], "charge_on_the_first_reactants_atoms_e": -0.21}]}], "rates": {"°C": [100, 200, 300, 400], "log10_rate_constant_cm3_per_molecule_and_s": {"ωB97M-V": [-14.1, -13.9, -13.7, -13.6], "PW6B95-D3(BJ)": [-13.6, -13.5, -13.4, -13.3], "PBE0-D3(BJ)": [-12.1, -12.3, -12.4, -12.5], "r²SCAN-D4": [-11.3, -11.7, -11.9, -12.1], "CCSD(T)": [-14.6, -14.3, -14.1, -13.9], "range": [3.3, 2.6, 2.2, 1.8]}, "ωB97M-V_log10_chance_per_collision": [-4.7, -4.6, -4.4, -4.3], "ωB97M-V_limited_at_300_°C_by": "a saddle", "ωB97M-V_tunnelling_factor_at_the_highest_saddle": [1.2, 1.1, 1.1, 1.1]}, "run_times": ["search over shapes, conformers and spins, with the learned potential OrbMol-v2, 4 runs (2 to 16 atoms): 10 to 55 s each on 4 vCPUs (AMD EPYC).", "ωB97X-D3(BJ) relaxations and vibrations, and single points in four functionals, in PySCF, 2 runs (10 to 16 atoms): 275 to 462 s each on 8 vCPUs (AMD EPYC).", "ωB97X-D3(BJ) relaxations and vibrations, and single points in four functionals, in PySCF, 2 runs (2 to 8 atoms): 8 to 34 s each on 4 vCPUs (AMD EPYC).", "search for a reaction's path, with the learned potential OrbMol-v2, 2 runs (18 atoms): 379 to 457 s each on 16 vCPUs (AMD EPYC).", "ωB97X-D3(BJ) saddle search and vibrations, and single points in four functionals, in PySCF (18 atoms): 922 s on 8 vCPUs (AMD EPYC).", "ωB97X-D3(BJ) relaxation of a complex, its vibrations, and single points in four functionals, in PySCF (18 atoms): 701 s on 8 vCPUs (AMD EPYC).", "CCSD(T) in a triple-zeta basis, and MP2 in that and a quadruple-zeta one, in PySCF, 2 runs (16 to 18 atoms): 795 to 2,874 s each on 16 vCPUs (AMD EPYC).", "CCSD(T) in a triple-zeta basis, and MP2 in that and a quadruple-zeta one, in PySCF, 2 runs (2 to 8 atoms): 4 to 32 s each on 4 vCPUs (AMD EPYC, Intel Xeon).", "CCSD(T) in a triple-zeta basis, and MP2 in that and a quadruple-zeta one, in PySCF (10 atoms): 237 s on 8 vCPUs (AMD EPYC)."]}